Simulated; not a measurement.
{"film": "amorphous Sn–Zn oxide (Sn:Zn = 1:2)", "defect": "an oxygen vacancy", "series": "Oxygen vacancies in amorphous Sn–Zn oxide (Sn:Zn = 1:2), from site to site", "method": "Plane-wave PAW DFT in our DFT code, at the one k-point (¼, ¼, ¼) and at the film's own fixed lattice. r²SCAN found the structures, with the middle of a smooth cutoff at 330 eV in the searches and then at 540 eV. HSE06, DD-PBE0 and HISS are single points at those structures, at 510 eV. DD-PBE0 has 1/ε∞ = 0.269 of exact exchange, by the film's calculated ε∞, and HISS is a double range-separated hybrid. An even number of electrons was relaxed without spin, and then tested for a lower magnetic state in r²SCAN, but in the hybrids only at saddles with a narrow gap. \"HSE06, relaxed\" is no single point, but has each structure converged again in HSE06. At each charge DFT relaxed starting structures about the site, and for a full shell that stayed there a learned potential proposed more. The lowest form at the site was taken, which needn't be the lowest in the cell. Where hops were searched, it then settled, step by step, into any lower minimum that it reaches with its electrons kept, either over less than 0.2 eV or, if that minimum is no hop away, by a way no higher than its lowest hop. Values are for the settled form unless they say otherwise. A vacancy lies at that O site of the perfect film which is left over when all O are matched to those by the least movement, so it can move while trapped electrons stay on some of the same metals. An ionised one often settles at another site, and its main level then includes that move. Annealing, which wasn't done, would let an ionised one find lower sites and the glass close up further about it, and so raise its levels. Where no other start held two electrons, some moved metals or an O by 1 to 3 Å to make room for them, and how fast such a form arises is unknown. A hop moves an O or H by over 1.5 Å to another site, or changes what an H is bonded to. It keeps any trapped electrons at every minimum and saddle on its way, and in r²SCAN has a barrier back of at least 0.15 eV. Its barrier is r²SCAN's highest saddle over the start, with no zero-point energy or correction for images. Where it has several, those within 0.1 eV of that one were tested too, and some lower ones, as where its prefactor is large. Its rate adds the waiting time over any of them that lengthens the wait by a quarter or more in some method. An untested one may still be the slowest. A rate is along that one way, and counts no time in any minimum but the start. A hop's end may fall further. A single hop may be undone, so these aren't the activation energies of diffusion. Climbing-image nudged elastic bands (NEBs) ran towards the likeliest neighbouring minima. A saddle was sought at each hump, and any that converged was relaxed down both sides, until saddles, or NEBs with no hump, joined the two ends, or a few rounds had run. The lowest hops found are given, with each sort of end in turn. Rates are from harmonic transition-state theory with quantum modes and no thermal expansion, times Skodje and Truhlar's tunnelling factor for a parabolic barrier. A prefactor is one saddle's rate divided by exp(−barrier/kT), so it includes the zero-point energy, which the barrier leaves out. Every method's rate has r²SCAN's prefactor, in which any other mode within 15 cm⁻¹ of zero counts as 15. The modes are the whole cell's, at the lower cutoff. Structures and charges are r²SCAN's. A metal counts as bonded to O and to H within 2.6 and 2.35 Å for Sn and 2.5 and 2.25 Å for Zn. A bond to O is broken or made if it passes that by 0.15 Å on both sides. Coordinates are in Å from the O, the vacant site, the H or the middle of two H.", "film's_making": "The film is modelled by 6 cubic and periodic cells of 154 atoms, with no surface and no hydrogen of their own. They're fully oxidised (Sn at +4, Zn at +2), so no cation dopes them, and they have no carriers. A learned potential cooled each from a melt, at 30 K/ps from 1,900 to 700 K, at no pressure. Its cations began mixed at random, and cells so small can't show whether they would separate. 1 more of this film's cells was dropped for beginning to crystallise. r²SCAN relaxed the cells to zero pressure, though a cube keeps a shear stress, mostly of 1 to 2 GPa, and aged them: it put a vacancy (neutral, and +2) or a proton at each O, or a hydride beside each metal atom, relaxed, undid that and relaxed again, and kept forms that were over 0.04 eV lower with no O–O or metal–metal bond. A wider search can still find lower ones. A sputtered or ALD film isn't made so, and its structure may differ.", "known_errors": "A random sample of defects was repeated, across some tens of amorphous oxides of In or Sn with various other cations. At the same structures, 55 r²SCAN barriers differed in VASP by 0.04 eV (root mean square; 5% of their mean). Against the RPA at the same structures, 227 barriers differed by 14% of their mean in r²SCAN, 8% in HSE06, 7% in DD-PBE0 and 18% in HISS (root mean squares). On average r²SCAN's were 7% lower, and HISS's 7% higher. The following tests are of the same methods in amorphous In–Ga–Zn oxides, and not in this film. At 34 sites r²SCAN's search was repeated with twice the effort and another seed. Of their 50 lowest barriers, 37 stayed within 0.05 eV. The rest moved by a median of 24%, and three several-fold, mostly as the defect began in another form. At the full cutoff and with opposite finite differences, 12 hops' r²SCAN prefactors moved by 0.08 of a decade (root mean square; 20%), but the harmonic approximation itself wasn't tested. Converged again in cells eight times as large, in r²SCAN at the lower cutoff, 61 barriers moved by 0.10 eV (root mean square; 12% of their mean), and most where the defect rearranges the film widely. Nine more had saddles whose filled level lay over r²SCAN's conduction edge or within 0.3 eV of it, and at least four of those ionised. Even with their electrons kept at the defect, the nine fell by 25% on average (17% in HSE06 at those structures), and two by over 75%. ", "lab_check": "Nothing that this method gives for defects in this film has been checked against measurements. Against six measured amorphous oxides with Sn or Mg, HSE06's gaps were on average 31% too narrow, and HISS's and DD-PBE0's 12 and 15% off (root mean squares). What follows is of the same method in oxides of In, Ga and Zn alone. We found no measured barrier or rate that is known to be this defect's, so these values are unchecked. Models of films' anneals and transistors' drift that were built on like calculations have missed their tests against measurements.", "cell": {"atoms": "Sn22 Zn44 O88", "side_Å": 12.32, "film's_density_g/cm³": 5.98}, "site": "cell 4, site 112 (SnZn3), an O that was chosen at random, apart from its cell's others, but its defect then led to a lower form of the cell, in which it needn't be a typical one", "charges": [{"charge": "+2", "start": {"vacant_O_site_in_the_perfect_film": {"its_metals_(and_how_many_O_each_has)": "Zn at 1.97 Å (4 O), Zn at 1.99 Å (5 O), Sn at 2.05 Å (5 O), Zn at 2.08 Å (4 O)", "Bader_charge_e": -1.3, "electron's_potential_energy_over_the_mean_at_O_eV": 0.1}}, "search": "11 relaxations at neighbouring places, 30 NEBs and 30 saddles", "hops": [{"hop": "the vacancy moves", "saddles_on_the_way": 2, "film's_change": {"furthest_move": "O by 1.56 Å", "move_over_0.5_Å": "3 O, 4 Zn and 1 Sn", "bonds_broken": "5 Zn–O", "bonds_made": "1 Sn–O and 6 Zn–O"}, "saddle": {"its_unstable_mode_moves_most": "O", "moving_O's_metals": "Zn at 1.91 Å (4 O), Sn at 1.95 Å (5 O)", "atoms_within_3.5_Å_of_the_moving_O_xyz": "O 0.00 0.00 0.00; Zn 0.37 -1.88 -0.03; Sn -0.20 1.00 1.66; Zn -1.37 0.95 -1.89; Zn 2.07 1.11 -1.05; O 0.46 1.42 -2.11; O 2.19 -1.99 -0.82; O -2.20 1.51 1.53; O 0.32 2.86 1.32; O -0.58 -0.29 3.14; O 0.69 -2.87 1.55; O -3.04 -0.10 -1.42; Zn -2.57 -1.97 -1.14; O -1.24 -3.20 -0.55", "imaginary_wavenumber_cm⁻¹": 106}, "end": {"metals_about_the_emptied_site": "SnZn3"}, "end_over_the_start_eV": {"r²SCAN": 0.09, "HSE06": 0.11, "DD-PBE0": 0.12, "HISS": 0.25, "HSE06, relaxed": 0.12}, "barrier_eV": {"r²SCAN": 0.28, "HSE06": 0.31, "DD-PBE0": 0.34, "HISS": 0.5, "HSE06, relaxed": 0.33}, "barrier's_range_across_methods": {"eV": 0.23, "percent_of_their_mean": 65}, "zero-point_change_eV": -0.07, "other_saddles_that_slow_it": [{"over_r²SCAN's_highest_eV": {"r²SCAN": -0.02, "HSE06": 0.02, "DD-PBE0": 0.01, "HISS": -0.05}, "imaginary_wavenumber_cm⁻¹": 66, "zero-point_change_eV": -0.05, "prefactor_THz": {"100 °C": 67.0, "250 °C": 59.0, "400 °C": 56.0}}], "rates": {"100 °C": {"prefactor_THz": 340.0, "log10_of_the_rate_per_second": {"r²SCAN": 10.2, "HSE06": 9.3, "DD-PBE0": 9.1, "HISS": 7.4, "HSE06, relaxed": 9.1}, "range_in_decades": 2.8}, "250 °C": {"prefactor_THz": 280.0, "log10_of_the_rate_per_second": {"r²SCAN": 11.2, "HSE06": 10.5, "DD-PBE0": 10.3, "HISS": 9.2, "HSE06, relaxed": 10.4}, "range_in_decades": 2.0}, "400 °C": {"prefactor_THz": 260.0, "log10_of_the_rate_per_second": {"r²SCAN": 11.7, "HSE06": 11.2, "DD-PBE0": 11.1, "HISS": 10.2, "HSE06, relaxed": 11.1}, "range_in_decades": 1.5}}, "notes": ["Its rates count the other saddle given too, while the barrier and the prefactor beside them are those of r²SCAN's highest alone. A height over it is from single points at both saddles, as the search left them, with spin tested only at a narrow gap. Relaxed HSE06 takes HSE06's."]}, {"hop": "the vacancy moves", "saddles_on_the_way": 3, "at_the_highest": "a rearrangement on the way", "film's_change": {"furthest_move": "O by 3.19 Å", "move_over_0.5_Å": "4 O and 5 Zn", "bonds_broken": "10 Zn–O", "bonds_made": "2 Sn–O and 11 Zn–O"}, "saddle": {"its_unstable_mode_moves_most": "Zn", "moving_O's_metals": "Zn at 1.95 Å (4 O), Zn at 2.04 Å (4 O), Sn at 2.26 Å (5 O), Zn at 2.47 Å (5 O)", "atoms_within_3.5_Å_of_the_moving_O_xyz": "O 0.00 0.00 0.00; Zn -0.24 -0.47 -1.88; Zn -0.94 -1.32 1.25; Sn -1.06 1.99 -0.22; Zn 1.78 -1.51 0.82; O -1.36 1.43 1.67; O -1.48 1.16 -1.99; Zn 2.44 1.58 0.55; O 1.58 -0.66 -2.46; O 0.65 -1.89 2.32; O 3.07 -0.24 0.14; O -1.85 -1.68 -2.20; O 1.40 2.79 1.54", "imaginary_wavenumber_cm⁻¹": 42}, "end": {"metals_about_the_emptied_site": "Zn4"}, "end_over_the_start_eV": {"r²SCAN": -0.89, "HSE06": -0.84, "DD-PBE0": -0.84, "HISS": -0.74, "HSE06, relaxed": -0.82}, "barrier_eV": {"r²SCAN": 0.49, "HSE06": 0.61, "DD-PBE0": 0.65, "HISS": 0.93, "HSE06, relaxed": 0.63}, "barrier's_range_across_methods": {"eV": 0.45, "percent_of_their_mean": 68}, "zero-point_change_eV": -0.12, "rates": {"100 °C": {"prefactor_THz": 510.0, "log10_of_the_rate_per_second": {"r²SCAN": 8.2, "HSE06": 6.4, "DD-PBE0": 5.9, "HISS": 2.1, "HSE06, relaxed": 6.2}, "range_in_decades": 6.1}, "250 °C": {"prefactor_THz": 320.0, "log10_of_the_rate_per_second": {"r²SCAN": 9.8, "HSE06": 8.6, "DD-PBE0": 8.2, "HISS": 5.5, "HSE06, relaxed": 8.4}, "range_in_decades": 4.3}, "400 °C": {"prefactor_THz": 270.0, "log10_of_the_rate_per_second": {"r²SCAN": 10.8, "HSE06": 9.8, "DD-PBE0": 9.5, "HISS": 7.4, "HSE06, relaxed": 9.7}, "range_in_decades": 3.4}}}, {"hop": "the vacancy moves", "saddles_on_the_way": 4, "film's_change": {"furthest_move": "O by 2.91 Å", "move_over_0.5_Å": "3 O, 5 Zn and 1 Sn", "bonds_broken": "1 Sn–O and 8 Zn–O", "bonds_made": "2 Sn–O and 9 Zn–O"}, "saddle": {"its_unstable_mode_moves_most": "O", "moving_O's_metals": "Sn at 1.94 Å (4 O), Zn at 1.98 Å (5 O), Zn at 2.06 Å (4 O)", "atoms_within_3.5_Å_of_the_moving_O_xyz": "O 0.00 0.00 0.00; Sn -1.50 1.09 -0.57; Zn 1.87 0.23 0.60; Zn -0.44 -1.55 -1.29; O -1.97 -0.36 -1.84; O 1.26 1.39 2.05; O -0.45 -2.90 0.02; O 2.69 0.60 -1.37; O 2.56 -1.68 0.29; Zn 1.26 1.28 -2.51; O -1.02 2.96 -0.44; O 1.12 -1.87 -2.37; Sn -0.02 0.48 3.30; Zn 1.28 -3.06 1.00", "imaginary_wavenumber_cm⁻¹": 36}, "end": {"metals_about_the_emptied_site": "Sn2Zn"}, "end_over_the_start_eV": {"r²SCAN": 0.47, "HSE06": 0.53, "DD-PBE0": 0.53, "HISS": 0.54, "HSE06, relaxed": 0.55}, "barrier_eV": {"r²SCAN": 0.72, "HSE06": 0.79, "DD-PBE0": 0.8, "HISS": 0.89}, "barrier's_range_across_methods": {"eV": 0.16, "percent_of_their_mean": 20}, "zero-point_change_eV": -0.05, "rates": {"100 °C": {"prefactor_THz": 36.0, "log10_of_the_rate_per_second": {"r²SCAN": 3.8, "HSE06": 2.9, "DD-PBE0": 2.7, "HISS": 1.6}, "range_in_decades": 2.2}, "250 °C": {"prefactor_THz": 32.0, "log10_of_the_rate_per_second": {"r²SCAN": 6.5, "HSE06": 5.9, "DD-PBE0": 5.8, "HISS": 5.0}, "range_in_decades": 1.6}, "400 °C": {"prefactor_THz": 30.0, "log10_of_the_rate_per_second": {"r²SCAN": 8.1, "HSE06": 7.6, "DD-PBE0": 7.5, "HISS": 6.9}, "range_in_decades": 1.2}}, "notes": ["At the saddle, a run in relaxed HSE06 failed."]}]}, {"charge": "0", "start": {"vacant_O_site_in_the_perfect_film": {"its_metals_(and_how_many_O_each_has)": "Zn at 1.97 Å (4 O), Zn at 1.99 Å (5 O), Sn at 2.05 Å (5 O), Zn at 2.08 Å (4 O)", "Bader_charge_e": -1.3, "electron's_potential_energy_over_the_mean_at_O_eV": 0.1}, "trapped_electrons": {"of_the_highest_filled_level": "Sn with 4 O has 20% (and gains 0.78 e), Zn with 4 O has 5% (and gains 0.09 e)", "closest_of_those_metals": "Sn–Zn at 3.24 Å, against 3.35 in the perfect film"}}, "search": "12 relaxations at neighbouring places, 16 NEBs and 16 saddles", "ionising": "It can give electrons to the conduction band. In r²SCAN the lowest such way found has its top 0.00 eV over the start. That is only an upper bound, and has no rate, since the band lies well over its true edge at this k-point.", "hops": "None with a converged saddle and its electrons trapped all the way was found within about 3.5 eV, which doesn't show that there is none.", "notes": ["The search went on past any minimum in which its electrons stayed on the same two metals, or in the same lone pair of a Sn, Sb or Ge, and counted that as its own site."]}], "note_on_the_runs": "A run of rough relaxations has up to four, with the time of all and the steps of the longest.", "run_times": ["rough r²SCAN relaxations of a search, in our DFT code, 13 runs (153 atoms): 44 to 1,549 s each on 4 vCPUs (AMD EPYC, Intel Xeon).", "rough r²SCAN bands, with their saddles and descents, in our DFT code, 98 runs (153 atoms): 89 to 4,155 s each on 4 vCPUs (AMD EPYC, Intel Xeon).", "r²SCAN saddle search and single point, in our DFT code, 3 runs (153 atoms): 239 to 554 s each on 8 vCPUs (Intel Xeon).", "single points in HSE06, DD-PBE0, HISS, with the search for lower states, in our DFT code, 6 runs (153 atoms): 36 to 82 s each on one H100.", "HSE06 saddle search and single point, in our DFT code, 2 runs (153 atoms): 23 to 26 s each on one H100.", "r²SCAN relaxation and single point, in our DFT code, 4 runs (153 atoms): 198 to 455 s each on 8 vCPUs (AMD EPYC, Intel Xeon).", "HSE06 relaxation and single point, in our DFT code, 3 runs (153 atoms): 21 to 27 s each on one H100.", "the whole cell's rough r²SCAN force constants, by finite differences, in our DFT code, 5 runs (153 atoms): 123 to 200 s each on one H100.", "single points in r²SCAN, HSE06, DD-PBE0, HISS, with the search for lower states, in our DFT code, 3 runs (153 atoms): 36 to 47 s each on one H100."]}